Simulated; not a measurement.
{"subject": "Segregation of Ti to the Σ9 (114)[1-10] symmetric tilt boundary of Ir (fcc)", "series": ["Guests at the Σ9 (114)[1-10] symmetric tilt boundary of Ir (fcc), in which the guest changes", "Ti at the grain boundaries of Ir (fcc), in which the boundary changes", "Ti at the Σ9 (114)[1-10] symmetric tilt boundary of fcc metals, in which the host changes"], "method": "Plane-wave PAW r²SCAN, at a cutoff of 570 eV, with no spin–orbit coupling, zero-point energy or entropy. The periodic cell has 200 sites and one guest for every 1.25 nm² of the boundary, 10.9 Å from its images. Its size is fixed, and its second boundary, whose atoms are held, is 11.6 Å away. The learned potential PET-MAD proposed forms at the boundary from 31 starts. r²SCAN relaxed 7 of those forms, mostly the likeliest to be lowest. The perfect crystal, in a cell of 108 sites, was searched likewise. The starts had the guest both on sites and in holes, and an atom that it replaces goes to the perfect crystal. A guest beside a vacancy wasn't tried, and a large one may lie lower there. Relaxations ran to 0.015 eV/Å, looser than the program's default, on 4 k-points with a Gaussian smearing of 0.25 eV. Each energy is a single point on 21 k-points, at a smearing of 0.15 eV, with a search for lower electronic states, extrapolated to no smearing. In those the program solves a few k-points and interpolates to the rest, which isn't its default, and the search's trials take a coarser mesh. The other cells' meshes are about as dense. The other methods are such single points on r²SCAN's lowest structures, scaled to their own volume of Ir: PBEsol (330 eV, lengths × 0.9959) and RPBE (330 eV, lengths × 1.011). Neighbours are an element's atoms up to 1.25 times as far as its nearest. A segregation energy is a form's energy less that of the guest's lowest form in the perfect crystal, so a negative one means that the boundary binds it. Whether the guest would dissolve or precipitate isn't tested.", "known_errors": "In our tests on 14 cases in metals, twice the area moved the lowest segregation energy by 0.04 eV on average (6% of the mean size, and at most 0.20 eV), and the change in the work of separation by 0.05 eV on average (5% of the mean size, and at most 0.39 eV). Harder searches on other potentials found a form over 0.05 eV lower, in the bulk or at the boundary, in none of 40 random cases, and on the faces in 1 of 40.", "lab_check": "This sort missed its lab check, of segregation energies in metals. Differences between guests' enthalpies in one metal were off by 0.43 eV, or 139% of their measured size. The median of three of our higher-energy boundaries stood for a polycrystal. Ours is the lowest site's energy at 0 K, while a measurement is made hot, and averages over many sites.", "clean_boundary": {"method": "r²SCAN", "crystal": "fcc", "sigma": 9, "disorientation_deg": 38.94, "energy_J_m2": 1.63, "excess_volume_A": 0.31, "work_of_separation_J_m2": 4.76, "roomiest_hole_radius_A": 2.07, "roomiest_hole_radius_in_the_bulk_A": 1.92, "repeat_in_coincidence_cells": 1, "found_by": "A search of 18,417 trials on interatomic potentials, ranked by the learned PET-MAD, varied the grains' slide, the boundary's number of atoms and its repeat, at the crystal's composition. r²SCAN relaxed the lowest candidates, and this is the lowest of those that ended soundly, or the simplest that ties with it. Another form lies within 3% of its energy."}, "in_the_perfect_crystal": [{"form": "in place of Ir", "r²SCAN": {"site_without_the_guest": {"neighbours": "12 Ir at a mean 2.72 Å", "Voronoi_volume_A3": 14.2}, "guest_to_neighbours_A": {"Ir": [2.7, 2.7, 2.7, 2.7, 2.7, 2.7, 2.7, 2.71, 2.71, 2.71, 2.71, 2.71]}, "guest_Voronoi_volume_A3": 14.0, "largest_move_of_the_host_A": 0.03, "guest_Bader_charge_e": 1.62}}], "at_the_boundary": [{"form": "in place of Ir, 2.2 Å from the plane (the roomiest site)", "such_places_per_nm2": 3.19, "r²SCAN": {"site_without_the_guest": {"neighbours": "11 Ir at a mean 2.76 Å", "Voronoi_volume_A3": 15.8}, "guest_to_neighbours_A": {"Ir": [2.66, 2.71, 2.71, 2.71, 2.71, 2.83, 2.85, 2.85, 2.86, 2.93, 2.93, 3.29, 3.29]}, "guest_Voronoi_volume_A3": 16.0, "largest_move_of_the_host_A": 0.14, "guest_Bader_charge_e": 1.65, "segregation_energy_eV": -0.41}}, {"form": "in place of Ir, 0.9 Å from the plane", "such_places_per_nm2": 3.19, "r²SCAN": {"site_without_the_guest": {"neighbours": "10 Ir at a mean 2.71 Å", "Voronoi_volume_A3": 15.4}, "guest_to_neighbours_A": {"Ir": [2.64, 2.65, 2.68, 2.68, 2.74, 2.74, 2.75, 2.75, 2.88, 2.88, 3.02, 3.03]}, "guest_Voronoi_volume_A3": 15.2, "largest_move_of_the_host_A": 0.14, "guest_Bader_charge_e": 1.64, "segregation_energy_eV": -0.35}}, {"form": "in place of Ir, 0.6 Å from the plane", "such_places_per_nm2": 3.19, "r²SCAN": {"site_without_the_guest": {"neighbours": "13 Ir at a mean 2.85 Å", "Voronoi_volume_A3": 15.4}, "guest_to_neighbours_A": {"Ir": [2.71, 2.71, 2.72, 2.72, 2.74, 2.74, 2.76, 2.76, 2.79, 2.79, 2.99, 3.22, 3.22]}, "guest_Voronoi_volume_A3": 15.3, "largest_move_of_the_host_A": 0.07, "guest_Bader_charge_e": 1.64, "segregation_energy_eV": -0.11}}, {"form": "in place of Ir, 0.8 Å from the plane", "such_places_per_nm2": 3.19, "r²SCAN": {"site_without_the_guest": {"neighbours": "11 Ir at a mean 2.76 Å", "Voronoi_volume_A3": 15.6}, "guest_to_neighbours_A": {"Ir": [2.66, 2.69, 2.69, 2.69, 2.69, 2.71, 2.71, 2.83, 2.83, 2.86, 3.01]}, "guest_Voronoi_volume_A3": 15.7, "largest_move_of_the_host_A": 0.07, "guest_Bader_charge_e": 1.64, "segregation_energy_eV": -0.09}}, {"form": "in place of Ir, 1.7 Å from the plane", "such_places_per_nm2": 3.19, "r²SCAN": {"site_without_the_guest": {"neighbours": "12 Ir at a mean 2.73 Å", "Voronoi_volume_A3": 14.3}, "guest_to_neighbours_A": {"Ir": [2.58, 2.58, 2.7, 2.7, 2.72, 2.72, 2.72, 2.73, 2.73, 2.77, 2.8, 2.8]}, "guest_Voronoi_volume_A3": 14.1, "largest_move_of_the_host_A": 0.09, "guest_Bader_charge_e": 1.62, "segregation_energy_eV": -0.04}}, {"form": "in place of Ir, 2.9 Å from the plane", "such_places_per_nm2": 3.19, "r²SCAN": {"site_without_the_guest": {"neighbours": "12 Ir at a mean 2.75 Å", "Voronoi_volume_A3": 14.7}, "guest_to_neighbours_A": {"Ir": [2.68, 2.68, 2.68, 2.69, 2.72, 2.72, 2.74, 2.74, 2.76, 2.76, 2.79, 2.91]}, "guest_Voronoi_volume_A3": 14.5, "largest_move_of_the_host_A": 0.07, "guest_Bader_charge_e": 1.63, "segregation_energy_eV": 0.0}}, {"form": "in place of Ir, 3.7 Å from the plane (the tightest site)", "such_places_per_nm2": 3.19, "r²SCAN": {"site_without_the_guest": {"neighbours": "12 Ir at a mean 2.71 Å", "Voronoi_volume_A3": 14.1}, "guest_to_neighbours_A": {"Ir": [2.61, 2.62, 2.62, 2.68, 2.71, 2.71, 2.72, 2.72, 2.76, 2.76, 2.79, 2.79]}, "guest_Voronoi_volume_A3": 14.0, "largest_move_of_the_host_A": 0.06, "guest_Bader_charge_e": 1.6, "segregation_energy_eV": 0.25}}], "lowest_form": {"segregation_energy_eV": {"r²SCAN": -0.41, "PBEsol": -0.44, "RPBE": -0.42}, "agreement": "The methods agree on the sign. In r²SCAN, PBEsol and RPBE the boundary binds the guest. They span 0.03 eV, or 7% of the largest."}, "cohesion": {"method": "The cell is parted at the weakest cut that was found for the clean boundary (others may be as weak) by 13 Å of vacuum, with a dipole correction, and relaxed. The change in the work of separation is the guest's energy on the faces less that in its lowest form at the boundary (Rice and Wang's measure), so a positive one strengthens it and a negative one embrittles it. This is ideal brittle parting, with no plasticity, and it matters only as far as the guest gathers there. r²SCAN relaxed 3 of the potential's forms on the faces.", "lab_check": "This sort passed its lab check, of the sign of a guest's effect on cohesion in metals. Most of those measurements are loose, and the size of the change is unchecked.", "doubts": ["Some of these results are doubtful; see the notes after them."], "with_the_guest_in_its_lowest_form_on_or_just_under_either_face": {"form": "in place of Ir, 2.1 Å beneath the outermost plane of a face", "r²SCAN": {"site_without_the_guest": {"neighbours": "11 Ir at a mean 2.66 Å", "Voronoi_volume_A3": 13.9}, "guest_to_neighbours_A": {"Ir": [2.52, 2.52, 2.55, 2.65, 2.66, 2.71, 2.71, 2.72, 2.72, 2.72, 2.72]}, "guest_Voronoi_volume_A3": 13.8, "largest_move_of_the_host_A": 0.07, "guest_Bader_charge_e": 1.63, "change_in_work_function_eV": -0.06, "segregation_energy_eV": -0.62}, "change_in_work_of_separation_eV_per_guest": {"r²SCAN": -0.21, "PBEsol": -0.12, "RPBE": -0.15}, "at_this_coverage": {"r²SCAN": {"J_m2": -0.03, "percent_of_the_clean_work": -0.6}}, "agreement": "The methods agree on the sign. In r²SCAN, PBEsol and RPBE it lowers the work of separation of the boundary. They span 0.09 eV, or 43% of the largest."}, "with_the_guest_left_where_that_cut_finds_it": {"form": "in place of Ir, 2.2 Å beneath the outermost plane of a face, though open to the vacuum", "r²SCAN": {"site_without_the_guest": {"neighbours": "10 Ir at a mean 2.75 Å"}, "guest_to_neighbours_A": {"Ir": [2.7, 2.7, 2.72, 2.73, 2.76, 2.76, 2.81, 2.82, 2.82, 2.91]}, "largest_move_of_the_host_A": 0.07, "guest_Bader_charge_e": 1.62, "change_in_work_function_eV": -0.01, "segregation_energy_eV": 0.08}, "change_in_work_of_separation_eV_per_guest": {"r²SCAN": 0.49, "PBEsol": 0.52, "RPBE": 0.51}, "at_this_coverage": {"r²SCAN": {"J_m2": 0.06, "percent_of_the_clean_work": 1.3}}, "agreement": "The methods agree on the sign. In r²SCAN, PBEsol and RPBE it raises the work of this parting, which isn't the easiest. They span 0.03 eV, or 6% of the largest."}, "notes_on_the_results": {"doubts": ["The parted cell's thin grains or its second boundary changed as it relaxed. "]}}, "structure": {"about": "The lowest form at the boundary, relaxed in r²SCAN, in Å, from the guest outwards. The boundary is normal to z.", "cell": [[10.875, 0.0, 0.0], [5.438, 11.535, 0.0], [0.0, 0.0, 23.283]], "atoms": "Ti 0.00 0.00 0.00; Ir 0.00 2.63 0.36; Ir -2.69 -0.10 -0.22; Ir 2.70 -0.10 -0.22; Ir 1.38 -2.05 1.12; Ir -1.38 -2.05 1.12; Ir 0.00 -0.52 2.78; Ir 1.35 1.79 -1.75; Ir -1.36 1.79 -1.75; Ir 0.00 -2.62 -1.13; Ir 1.34 -0.73 -2.50; Ir -1.35 -0.73 -2.49; Ir 1.34 1.76 2.43; Ir -1.35 1.76 2.43; Ir 2.71 2.57 0.36; Ir -2.71 2.57 0.36; Ir 2.73 -0.45 2.77; Ir -2.73 -0.45 2.77; Ir 2.71 -2.65 -1.15; Ir -2.71 -2.65 -1.15; Ir 0.00 1.19 -4.02; Ir -4.09 -2.02 1.10; Ir 4.09 -2.02 1.10; Ir 1.36 4.42 -1.04; Ir -1.37 4.42 -1.04; Ir 4.07 1.78 -1.76; Ir -4.07 1.78 -1.75; Ir 1.36 -4.59 0.15; Ir -1.36 -4.59 0.15; Ir 4.07 -0.73 -2.53; Ir -4.07 -0.73 -2.53; Ir -1.36 -2.69 3.80; Ir 1.36 -2.69 3.80; Ir 0.00 3.72 -3.21; Ir 1.35 -3.25 -3.45; Ir -1.36 -3.25 -3.45; Ir 0.00 -1.32 -4.77; Ir 0.00 1.65 4.67; Ir 2.71 1.19 -4.03; Ir -2.71 1.19 -4.03; Ir 4.07 1.87 2.47; Ir 1.36 4.70 1.51; Ir -4.08 1.87 2.47; Ir -1.37 4.70 1.51; Ir 0.00 -4.71 2.52; Ir -5.44 -0.07 -0.21; Ir 0.00 -0.90 5.41; Ir 0.00 4.11 3.65; Ir 2.72 3.73 -3.22; Ir -2.73 3.73 -3.22; Ir 0.00 -5.19 -2.19; Ir 2.71 1.65 4.68; Ir -2.71 1.65 4.68; Ir 2.72 -1.33 -4.79; Ir -2.73 -1.33 -4.79; Ir 5.44 2.57 0.35; Ir 2.72 -4.74 2.54; Ir -2.72 -4.74 2.54; Ir 2.72 -0.90 5.37; Ir -2.72 -0.90 5.37; Ir 4.07 4.41 -1.04; Ir -5.44 -0.43 2.75; Ir -4.08 -4.58 0.15; Ir 2.72 4.11 3.66; Ir -2.72 4.11 3.66; Ir -5.44 -2.65 -1.15; Ir 4.08 -2.68 3.78; Ir -4.08 -2.68 3.78; Ir 2.71 -5.17 -2.18; Ir -2.71 -5.17 -2.18; Ir -4.08 -3.26 -3.46; Ir 4.08 4.68 1.52; Ir 1.36 3.09 -5.48; Ir -1.36 3.09 -5.48; Ir 1.36 0.54 -6.27; Ir -1.36 0.54 -6.27; Ir 5.44 1.19 -4.03; Ir 0.00 -3.94 -5.70; Ir 1.36 3.58 5.92; Ir -1.36 3.58 5.92; Ir 1.35 0.97 6.86; Ir -1.36 0.97 6.86; Ir 0.00 -3.47 6.16; Ir 5.44 3.72 -3.21; Ir 1.36 5.67 -4.47; Ir -1.36 5.67 -4.47; Ir 1.36 -2.01 -6.95; Ir -1.36 -2.01 -6.95; Ir -5.44 -1.33 -4.78; Ir 5.44 1.65 4.68; Ir -1.36 -5.38 4.85; Ir 1.36 -5.38 4.85; Ir 2.71 -3.94 -5.71; Ir -2.72 -3.94 -5.71; Ir 4.08 3.10 -5.49; Ir 4.08 0.55 -6.28; Ir -4.08 0.55 -6.28; Ir 2.72 -3.46 6.16; Ir -2.72 -3.46 6.16; Ir -5.44 -4.73 2.54; Ir -5.44 -0.90 5.37; Ir 5.44 4.11 3.66; Ir -5.44 -5.18 -2.18; Ir 1.36 -1.55 7.61; Ir -1.37 -1.55 7.61; Ir 4.08 3.58 5.92; Ir 4.07 0.98 6.86; Ir -4.08 0.98 6.86; Ir 6.80 4.41 -1.04; Ir -6.80 -4.58 0.15; Ir 0.00 2.32 -7.88; Ir 4.07 5.66 -4.47; Ir 4.07 -2.01 -6.94; Ir -6.80 -3.26 -3.46; Ir -4.08 -2.01 -6.94; Ir -4.08 -5.38 4.85; Ir 6.80 4.68 1.52; Ir 0.00 5.01 -6.79; Ir 2.72 2.32 -7.88; Ir -2.72 2.32 -7.88; Ir 0.00 2.91 8.18; Ir 4.08 -1.55 7.60; Ir -4.08 -1.55 7.60; Ir -5.44 -3.94 -5.71; Ir 2.72 5.01 -6.79; Ir -2.72 5.01 -6.79; Ir -5.44 -3.46 6.16; Ir 1.36 0.05 -8.89; Ir -1.36 0.05 -8.89; Ir 0.00 5.50 7.17; Ir 2.72 2.91 8.18; Ir -2.72 2.91 8.18; Ir 0.00 0.38 9.11; Ir 1.36 -4.48 -7.96; Ir -1.36 -4.48 -7.96; Ir 6.79 3.10 -5.49; Ir 0.00 -2.26 -9.16; Ir 2.72 5.50 7.17; Ir -2.72 5.50 7.17; Ir 1.36 -4.09 8.44; Ir -1.36 -4.09 8.44; Ir 2.72 0.38 9.11; Ir -2.72 0.38 9.11; Ir 6.80 3.58 5.92; Ir 4.08 0.05 -8.89; Ir -4.08 0.05 -8.89; Ir 2.72 -2.26 -9.16; Ir -2.72 -2.26 -9.16; Ir 5.44 2.32 -7.88; Ir 6.80 5.66 -4.47; Ir -6.80 -5.38 4.85; Ir -4.08 -4.48 -7.96; Ir 5.44 5.01 -6.78; Ir 0.00 -2.14 9.88; Ir 1.36 4.39 -9.10; Ir -1.36 4.39 -9.10; Ir -4.08 -4.08 8.44; Ir 5.44 2.91 8.18; Ir 2.72 -2.14 9.88; Ir -2.72 -2.14 9.88; Ir 5.44 5.50 7.17; Ir 5.44 0.38 9.11; Ir 0.00 1.65 -10.54; Ir 1.36 4.83 9.46; Ir -1.36 4.83 9.46; Ir 1.36 2.31 10.49; Ir -1.36 2.31 10.49; Ir -5.44 -2.26 -9.16; Ir 4.08 4.39 -9.10; Ir 2.72 1.65 -10.54; Ir -2.72 1.65 -10.54; Ir 0.00 -5.02 -10.12; Ir 4.08 4.83 9.46; Ir -6.80 -4.48 -7.96; Ir -5.44 -2.14 9.88; Ir 4.07 2.31 10.49; Ir -4.08 2.31 10.49; Ir 1.36 -0.28 11.41; Ir -1.36 -0.28 11.41; Ir -6.80 -4.08 8.44; Ir 2.72 -5.02 -10.12; Ir -2.72 -5.02 -10.12; Ir 0.00 -4.76 10.61; Ir 1.36 -2.91 -11.29; Ir -1.36 -2.91 -11.29; Ir 2.72 -4.76 10.61; Ir -2.72 -4.76 10.61; Ir 5.44 1.65 -10.54; Ir 4.08 -0.28 11.41; Ir -4.08 -0.28 11.41; Ir 6.79 4.39 -9.10; Ir 0.00 4.23 -11.47; Ir -4.08 -2.91 -11.29; Ir 2.72 4.23 -11.47; Ir -2.72 4.23 -11.47; Ir -5.44 -5.02 -10.12; Ir 6.79 4.83 9.46; Ir -5.44 -4.76 10.61; Ir 5.44 4.23 -11.47; Ir -6.80 -2.91 -11.29"}, "run_times": ["relaxations with the learned potential PET-MAD, which propose the guest's sites, 3 runs (108 to 200 atoms): 195 to 275 s each on 16 vCPUs (AMD EPYC, Intel Xeon).", "r²SCAN relaxation, 4 runs (108 to 109 atoms): 135 to 568 s each on 8 vCPUs (AMD EPYC).", "r²SCAN single point, with a search for lower electronic states, in the DFT code (108 atoms): 302 s on 16 vCPUs (AMD EPYC).", "r²SCAN single point, with a search for lower electronic states, in the DFT code, 3 runs (108 to 200 atoms): 42 to 125 s each on one H200.", "PBEsol stresses of the perfect crystal, for its lattice, in the DFT code (1 atoms): 5 s on 16 vCPUs (AMD EPYC).", "PBEsol single point, with a search for lower electronic states, in the DFT code, 2 runs (108 atoms): 139 to 231 s each on 8 vCPUs (AMD EPYC).", "RPBE stresses of the perfect crystal, for its lattice, in the DFT code (1 atoms): 5 s on 16 vCPUs (AMD EPYC).", "RPBE single point, with a search for lower electronic states, in the DFT code, 2 runs (108 atoms): 145 to 253 s each on 8 vCPUs (AMD EPYC).", "r²SCAN relaxation, 2 runs (200 atoms): 14 to 30 s each on one H200.", "r²SCAN relaxation, 8 runs (200 atoms): 392 to 1,054 s each on 16 vCPUs (AMD EPYC, Intel Xeon).", "r²SCAN single point, with a search for lower electronic states, in the DFT code, 9 runs (200 atoms): 78 to 149 s each on one H100.", "PBEsol single point, with a search for lower electronic states, in the DFT code, 3 runs (200 atoms): 31 to 43 s each on one H100.", "PBEsol single point, with a search for lower electronic states, in the DFT code, 2 runs (200 atoms): 32 to 39 s each on one H200.", "RPBE single point, with a search for lower electronic states, in the DFT code, 3 runs (200 atoms): 35 to 53 s each on one H100.", "RPBE single point, with a search for lower electronic states, in the DFT code, 2 runs (200 atoms): 35 to 47 s each on one H200.", "r²SCAN relaxation, 3 runs (200 atoms): 27 to 32 s each on one H100.", "r²SCAN relaxation (200 atoms): 777 s on 32 vCPUs (Intel Xeon)."]}